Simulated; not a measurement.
{"formula": "CaPdF5", "space_group": "C2/c", "property": "magnetic ground state among collinear orders", "method": {"name": "r²SCAN", "program": "dft", "known_error": "On insulators without a U in our tests, it told rightly whether a magnet has a net moment or is an antiferromagnet in 124 of 135, missed measured ordered moments by 0.4 μB on average, and gave an order to 9 of 22 that really have none. Its competing phases and elements may have used one too. Put on one zero, their energies agreed within 0.13 meV per atom in nine of ten, but about one magnetic run in fifty ended in another state."}, "notes": ["The moments are spins alone, and a site's is that within a sphere whose radius is about 0.4 of its atom's shortest bond."], "caution": "Some of these results are doubtful; see the notes after them.", "values": {"magnetic_order": "antiferromagnetic", "kind_of_order_is_decided_in_this_method": true, "net_moment_μB_per_formula_unit": 0.0, "site_moments_μB": {"Pd": [0.52, -0.52]}, "list_of_orders": [{"order": "the ground state's order (spins opposed in all of the Pd–Pd pairs at 4.06 Å and half at 5.61 Å)", "energy_meV_per_magnetic_atom": -142}, {"order": "spins opposed in half of the Pd–Pd pairs at 4.06 Å and 1/4 at 5.61 Å", "energy_meV_per_magnetic_atom": -81}, {"order": "spins opposed in none of the Pd–Pd pairs at 4.06 Å and all at 5.61 Å (0.6 μB on Pd)", "energy_meV_per_magnetic_atom": 0.0}, {"order": "parallel spins (0.6 μB on Pd)", "energy_meV_per_magnetic_atom": 0}]}, "structure": {"cell": {"a": 9.207, "b": 6.43, "c": 8.121, "beta": 116.32}, "sites": [["Ca", "4e", 0, 0.4574, 0.25], ["Pd", "4a", 0, 0, 0], ["F", "4e", 0, 0.0972, 0.25], ["F", "8f", 0.0082, 0.3055, 0.972], ["F", "8f", 0.2338, 0.0145, 0.6202]], "relaxed_in": "r²SCAN", "starting_structure": "a guess, made by putting other elements into another crystal's structure, and relaxing or resizing it with learned potentials"}, "ground_state": {"method": "r²SCAN", "program": "dft", "energy_above_hull_meV_per_atom": 23}, "notes_on_the_results": {"notes": ["By their coarse meshes of k-points, the list's energies can be several meV off.", "Spins are opposed in all of the Pd–Pd pairs at 4.06 Å and in half at 5.61 Å. The spins form alternating (001) layers, 3.6 Å apart. The pairs that F bridges at over 140° are Pd–F–Pd at 4.06 Å (146°), all opposed.", "This is the lowest state found from 18 collinear starts. The list's distances and energies, per Pd, are from rougher runs with fewer k-points, on one structure close to the final one. With the two compared states relaxed and with the full k-points, this state lies 106 meV per Pd below parallel spins. The list leaves out further states, from +0.2 up.", "Parallel spins gain 5.5 meV per Pd over the state without moments, to which they first led, when they are relaxed from the opposed order's symmetrised structure, with the net moment held at 2 μB in the primitive cell. That shifts atoms by up to 0.19 Å, and the gain includes any tilts or other moves that come with it. The comparison of the orders is with that state.", "Without a U, the gap in r²SCAN of a compound with moments on an open d shell can be several times too narrow."]}}